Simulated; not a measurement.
{"material": "Pm-3m TbZn(100) on R-3c ZnCO₃(10-14)", "family": "metals on semiconductors and insulators", "design": {"substrate": "ZnCO3", "film": "TbZn", "fit": 1}, "method": "One abrupt interface between two stoichiometric slabs in vacuum, at 0 K, with the film strained to the substrate. Indices are on the axes of each space group's standard setting. Each crystal was relaxed beforehand in r²SCAN+rVV10 in VASP. The learned potential PET-MAD ranked its faces and endings, and with D3 chose the arrangement, and but for magnetic metals and some other magnets set the film's thinning and inner displacements and each slab's far face, which DFT holds as they are. r²SCAN+rVV10 in our DFT code (PAW, 480 eV, dipole correction) relaxed up to 6 Å on each side of the interface, and the same atoms of each slab alone, for up to three pairs of endings. The values are those of the pair with the highest work of separation less the cost of its two cuts, which is the potential's less what the bare slabs gain in DFT. Band edges are those of the unstrained bulk crystals in HSE06, plus any spin–orbit shift from r²SCAN in VASP, lined up by the atoms' potentials in each slab's middle, and followed to the interface along any field there.", "check_against_measurements": {"summary": "The barriers were compared with published measurements on 249 pairs, whatever face was measured and with a pair's two barriers related by its measured gap, and were 0.45 eV off for electrons and 0.53 for holes (root mean square), with the largest misses on wide gaps. Their differences between two substrates under one metal beat predicting none, though for electrons only narrowly without the gaps of over 5 eV, but those between two metals on one substrate didn't: they were 0.44 eV off against 0.38, though 70% of those measured at 0.2 eV or more had the right sign. The works were compared with those of 62 pairs, mostly from liquid drops on ceramics or glass and then raised by 28% (the median by which the solid metals' calculated surface energies exceed their liquids' measured surface tensions), and were 0.76 J/m² too high on average, most of all on nitrides, SiC and diamond, and their differences were worse than predicting none (1.04 against 0.54 J/m²). The dipole is unchecked. Where two metals' barriers were calculated to differ by 0.65 eV or more, the measured difference was typically a third of that, so a ranking of metals is the calculation's, and may not hold in real contacts. The 25 electron barriers that were calculated at 0.6 eV or less, with 1.5 eV or more for holes, were 0.5 eV too low on average. About a fifth of the library was added after this comparison: most of its magnets, ordered alloys and semimetals, every crystal of over 24 atoms, and those with Pr, Nd or a noble gas. Eleven electron barriers with those metals, seven of them Cr's, were then 0.77 eV off, or 0.43 without Cr on BN, which was 2.2 eV too low. Three more were stopped unfinished.", "properties": {"electron barrier": {"bar": "missed, with an error in a change of substrate of 0.63 eV, against a bar of 0.40 and 1.31 for predicting no change", "least_change_taken_as_resolved": "0.65 eV"}, "hole barrier": {"bar": "missed, with an error in a change of substrate of 0.80 eV, against a bar of 0.40 and 1.71 for predicting no change", "least_change_taken_as_resolved": "0.8 eV"}}, "failed": {"a barrier's change between two metals on one substrate": "an error of 0.44 eV, against a bar of 0.40 and 0.38 for predicting no change", "work of separation": "an error in a change of 1.04 J/m², against a bar of 0.45 and 0.54 for predicting no change"}}, "known_limit": "Against measurements of liquid metals on crystals with a gap, this method's works of separation did worse than predicting no change. They are those of ideal, clean faces, and can be many times the measured ones, above all on diamond, SiC and nitrides. Where our DFT code holds a lanthanide's 4f shell in the core, it uses pslibrary's PAW files with an added f projector. That projector was set by agreement with VASP, so a repeat in VASP isn't wholly independent. Our DFT code often warns that a k-mesh, which is shifted off Γ, lacks the crystal's symmetry. For 107 bulk crystals with that warning, the HSE06 gaps were within 0.1 eV of VASP's. Its effect on the slabs is untested.", "warnings": ["The 4f electrons of Tb are held in the core, as for a trivalent atom, by pslibrary's PAW files with an added f projector that was set by agreement with VASP.", "Nothing tests how far the two crystals would react in time, or whether this interface could be grown. Other faces, endings or oxygen contents can give very different values."], "caution": "Some of these results are doubtful; see the notes after them.", "substrate": {"formula": "ZnCO3", "space_group": "R-3c", "lattice_lengths_A": [4.647, 4.647, 14.826], "face": "(10-14)", "cells_in_the_ending": 1, "outer_planes_before_relaxing": "O₂, Zn₂C₂O₂ at 0.8 Å, O₂ at 1.5 Å, O₂ at 2.7 Å", "on_the_relaxed_bare_face": "each element's outermost atom lies at a depth of 0.0 Å for O, 0.7 Å for C and 0.8 Å for Zn", "hse06_gap_eV": 5.84, "r2scan_rvv10_gap_without_spin_orbit_coupling_eV": 4.38, "spin_orbit_coupling_included": true, "bare_ionisation_energy_eV": 8.36, "bare_electron_affinity_eV": 2.52}, "film": {"formula": "TbZn", "space_group": "Pm-3m", "lattice_lengths_A": [3.546, 3.546, 3.546], "face": "(100)", "cells_in_the_ending": 1, "outer_planes_before_relaxing": "Tb, Zn at 1.8 Å", "on_the_relaxed_bare_face": "each element's outermost atom lies at a depth of 0.0 Å for Tb and 1.6 Å for Zn", "note": "The lattice lengths are the unstrained crystal's, and the bare levels the strained film's.", "bare_work_function_eV": 3.13}, "fit": "8 cells of TbZn(100) on 3 of ZnCO₃(10-14), with [010] along [20-2-1], in 101.7 Å² and 274 atoms; the film is strained by +2.9% and −1.7% in the plane and −0.5% along its normal", "values": {"electron_barrier_eV": 1.24, "hole_barrier_eV": 4.6, "work_of_separation_J_per_m2": 1.77, "shortest_distance_across_A": 2.25, "interface_dipole_eV": -0.63}, "standard_errors": {}, "definitions": {"electron_barrier_eV": "The substrate's conduction edge less the Fermi level.", "hole_barrier_eV": "The Fermi level less the substrate's valence edge.", "work_of_separation_J_per_m2": "The energy to part the interface into two relaxed slabs, with the film still strained.", "shortest_distance_across_A": "The shortest distance between an atom of the substrate and one of the film.", "interface_dipole_eV": "How far joining raises the film's levels against the substrate's, from where a common vacuum level puts them."}, "search": ["the learned potential PET-MAD, with D3's dispersion, relaxed 32 placings of 2 pairs of endings, and has a work of separation of 1.90 J/m² for this one", "ZnCO₃ ends, before relaxing and in one cell of its face, in O₂, Zn₂C₂O₂ at 0.8 Å, O₂ at 1.5 Å, O₂ at 2.7 Å", "TbZn ends, before relaxing and in one cell of its face, in Tb, Zn at 1.8 Å", "the potential has no spin, and was given Y in place of Tb"], "other_endings": ["in the same DFT with TbZn ending in Zn, Tb at 1.8 Å, which ranks 1.12 J/m² behind: electron barrier 2.01 eV, hole barrier 3.83 eV, dipole −0.30 eV and work of separation 0.62 J/m², with a bare work function of 4.23 eV for TbZn and Zn–O nearest across (its joined cell's furthest atom, of Zn, moved 2.15 Å; less sure, for a rearranged joined cell and the start of a reaction or of mixing)"], "bonding": "shortest distance across 2.25 Å (Tb–O, the film's atom first); contacts within 1.17 times their covalent radii and 0.7 Å of both atoms' shortest: Tb–O 14.7 per nm² at 2.25–2.94 Å, Tb–C 2.9 per nm² at 2.84–2.98 Å, Tb–Zn 3.9 per nm² at 2.96–3.07 Å", "structure": {"cell_A": [[0.0, 7.295, 0.0], [-13.942, 0.0, 0.0], [0.0, 0.0, 46.08]], "symbols": "O O Zn Zn C C O O O O O O Zn Zn C C O O O O O O Zn Zn C C O O O O O O Zn Zn C C O O O O O O Zn Zn C C O O O O O O Zn Zn C C O O O O O O Zn Zn C C O O O O O O Zn Zn C C O O O O O O Zn Zn C C O O O O O O Zn Zn C C O O O O O O Zn Zn C C O O O O O O Zn Zn C C O O O O O O Zn Zn C C O O O O O O Zn Zn C C O O O O O O Zn Zn C C O O O O O O Zn Zn C C O O O O O O Zn Zn C C O O O O O O Zn Zn C C O O O O O O Zn Zn C C O O O O O O Zn Zn C C O O O O O O Zn Zn C C O O O O Zn Tb Zn Tb Zn Tb Zn Tb Zn Tb Zn Tb Zn Tb Zn Tb Zn Tb Zn Tb Zn Tb Zn Tb Zn Tb Zn Tb Zn Tb Zn Tb Zn Tb Zn Tb Zn Tb Zn Tb Zn Tb Zn Tb Zn Tb Zn Tb Zn Tb Zn Tb Zn Tb Zn Tb Zn Tb Zn Tb Zn Tb Zn Tb", "substrate_atoms": 210, "positions_from_the_learned_potential_A": [[-7.7, 5.05, 6.86], [-6.24, 1.4, 6.86], [-4.7, 0.44, 7.69], [-4.6, 4.08, 7.69], [-6.91, 2.23, 7.53], [-7.04, 5.88, 7.52], [-8.21, 2.25, 7.48], [-5.74, 5.9, 7.48], [-6.31, 3.12, 8.29], [-7.64, 6.77, 8.29], [-5.31, 0.77, 9.62], [-8.63, 4.42, 9.62], [-6.95, 3.42, 10.3], [-6.99, 7.07, 10.3], [-4.64, 5.25, 10.34], [-4.66, 1.61, 10.34], [-5.92, 5.26, 10.31], [-8.02, 1.61, 10.31], [-8.65, 6.08, 11.08], [-5.29, 2.44, 11.08], [-7.62, 3.75, 12.3], [-6.33, 0.1, 12.3], [-4.65, 6.4, 13.06], [-4.65, 2.75, 13.06], [-6.97, 0.92, 13.06], [-6.97, 4.57, 13.06], [-8.26, 0.92, 13.06], [-5.68, 4.57, 13.06], [-6.33, 1.75, 13.81], [-7.62, 5.39, 13.81], [-5.29, 6.71, 15.03], [-8.65, 3.06, 15.03], [-6.97, 2.06, 15.78], [-6.97, 5.71, 15.78], [-4.65, 3.89, 15.78], [-4.65, 0.24, 15.78], [-5.94, 3.89, 15.78], [-8.01, 0.24, 15.78], [-8.65, 4.71, 16.54], [-5.29, 1.06, 16.54], [-7.62, 2.38, 17.75], [-6.33, 6.02, 17.75], [-4.65, 5.02, 18.51], [-4.65, 1.37, 18.51], [-6.97, 6.85, 18.51], [-6.97, 3.2, 18.51], [-8.26, 6.85, 18.51], [-5.68, 3.2, 18.51], [-6.33, 0.37, 19.27], [-7.62, 4.02, 19.27], [-5.27, 5.31, 20.48], [-8.68, 1.63, 20.49], [-6.96, 0.73, 21.16], [-6.97, 4.37, 21.16], [-4.63, 2.57, 21.4], [-4.66, 6.16, 21.19], [-5.92, 2.55, 21.4], [-8.02, 6.16, 21.4], [-8.57, 3.27, 21.96], [-5.36, 6.98, 21.93], [-7.49, 1.05, 23.29], [-6.5, 4.71, 23.38], [-9.57, 3.62, 23.54], [-9.45, 0.09, 24.14], [-7.19, 5.09, 24.35], [-6.86, 1.4, 24.3], [-8.45, 4.84, 24.5], [-5.64, 1.03, 24.56], [-6.71, 5.78, 25.34], [-7.34, 2.16, 25.23], [-3.06, 5.05, 6.86], [-1.6, 1.4, 6.86], [-0.05, 0.44, 7.69], [-13.9, 4.08, 7.69], [-2.26, 2.23, 7.53], [-2.39, 5.88, 7.52], [-3.56, 2.25, 7.48], [-1.09, 5.9, 7.48], [-1.66, 3.12, 8.29], [-2.99, 6.77, 8.29], [-0.66, 0.77, 9.62], [-3.99, 4.42, 9.62], [-2.3, 3.42, 10.3], [-2.35, 7.07, 10.3], [-13.93, 5.25, 10.34], [-0.01, 1.61, 10.34], [-1.28, 5.26, 10.31], [-3.37, 1.61, 10.31], [-4.01, 6.08, 11.08], [-0.64, 2.44, 11.08], [-2.97, 3.75, 12.3], [-1.68, 0.1, 12.3], [-0.0, 6.4, 13.06], [-0.0, 2.75, 13.06], [-2.32, 0.92, 13.06], [-2.32, 4.57, 13.06], [-3.61, 0.92, 13.06], [-1.03, 4.57, 13.06], [-1.68, 1.75, 13.81], [-2.97, 5.39, 13.81], [-0.64, 6.71, 15.03], [-4.0, 3.06, 15.03], [-2.32, 2.06, 15.78], [-2.32, 5.71, 15.78], [-0.0, 3.89, 15.78], [-0.0, 0.24, 15.78], [-1.29, 3.89, 15.78], [-3.36, 0.24, 15.78], [-4.0, 4.71, 16.54], [-0.64, 1.06, 16.54], [-2.97, 2.38, 17.75], [-1.68, 6.02, 17.75], [0.0, 5.02, 18.51], [-0.0, 1.37, 18.51], [-2.32, 6.85, 18.51], [-2.32, 3.2, 18.51], [-3.61, 6.85, 18.51], [-1.03, 3.2, 18.51], [-1.68, 0.37, 19.27], [-2.97, 4.02, 19.27], [-0.6, 5.34, 20.59], [-3.99, 1.73, 20.66], [-2.24, 0.79, 21.12], [-2.34, 4.41, 21.16], [-13.89, 2.51, 21.31], [-0.05, 6.25, 21.33], [-1.23, 2.58, 21.36], [-3.39, 6.23, 21.25], [-4.01, 3.42, 22.15], [-0.71, 7.1, 21.99], [-2.71, 1.26, 23.43], [-1.74, 4.72, 23.2], [-4.68, 3.87, 24.23], [-4.33, 0.15, 23.46], [-2.36, 5.39, 24.09], [-2.47, 1.74, 24.57], [-3.6, 5.71, 23.95], [-1.45, 2.49, 24.85], [-1.76, 5.7, 25.17], [-3.23, 1.42, 25.59], [-12.35, 5.05, 6.86], [-10.89, 1.4, 6.86], [-9.34, 0.44, 7.69], [-9.25, 4.08, 7.69], [-11.56, 2.23, 7.53], [-11.69, 5.88, 7.52], [-12.85, 2.25, 7.48], [-10.39, 5.9, 7.48], [-10.95, 3.12, 8.29], [-12.29, 6.77, 8.29], [-9.96, 0.77, 9.62], [-13.28, 4.42, 9.62], [-11.6, 3.42, 10.3], [-11.64, 7.07, 10.3], [-9.29, 5.25, 10.34], [-9.3, 1.61, 10.34], [-10.57, 5.26, 10.31], [-12.67, 1.61, 10.31], [-13.3, 6.08, 11.08], [-9.94, 2.44, 11.08], [-12.26, 3.75, 12.3], [-10.97, 0.1, 12.3], [-9.29, 6.4, 13.06], [-9.29, 2.75, 13.06], [-11.62, 0.92, 13.06], [-11.62, 4.57, 13.06], [-12.91, 0.92, 13.06], [-10.33, 4.57, 13.06], [-10.97, 1.75, 13.81], [-12.26, 5.39, 13.81], [-9.94, 6.71, 15.03], [-13.3, 3.06, 15.03], [-11.62, 2.06, 15.78], [-11.62, 5.71, 15.78], [-9.29, 3.89, 15.78], [-9.29, 0.24, 15.78], [-10.58, 3.89, 15.78], [-12.65, 0.24, 15.78], [-13.3, 4.71, 16.54], [-9.94, 1.06, 16.54], [-12.26, 2.38, 17.75], [-10.97, 6.02, 17.75], [-9.29, 5.02, 18.51], [-9.29, 1.37, 18.51], [-11.62, 6.85, 18.51], [-11.62, 3.2, 18.51], [-12.91, 6.85, 18.51], [-10.33, 3.2, 18.51], [-10.97, 0.37, 19.27], [-12.26, 4.02, 19.27], [-9.93, 5.32, 20.63], [-13.27, 1.71, 20.53], [-11.6, 0.68, 21.19], [-11.73, 4.48, 21.14], [-9.29, 2.45, 21.24], [-9.3, 6.16, 21.38], [-10.56, 2.48, 21.39], [-12.69, 6.25, 21.41], [-13.19, 3.27, 22.11], [-9.95, 6.99, 22.12], [-11.66, 1.07, 23.64], [-11.22, 4.67, 23.35], [-0.12, 3.69, 23.82], [-13.88, 0.16, 25.41], [-11.69, 5.07, 24.46], [-11.56, 1.98, 24.46], [-12.95, 5.21, 24.66], [-10.36, 2.4, 24.89], [-10.91, 5.32, 25.46], [-12.57, 2.56, 25.02], [-3.6, 0.18, 39.22], [-5.35, 5.65, 37.63], [-3.6, 0.19, 35.85], [-5.34, 5.66, 34.09], [-3.6, 0.19, 32.33], [-5.38, 5.66, 30.55], [-3.73, 0.22, 28.79], [-5.35, 5.52, 27.07], [-0.12, 0.18, 39.22], [-1.86, 5.65, 37.63], [-0.11, 0.19, 35.85], [-1.86, 5.66, 34.09], [-0.12, 0.19, 32.33], [-1.89, 5.64, 30.65], [-0.1, 0.19, 29.02], [-1.86, 5.74, 27.34], [-10.57, 0.18, 39.22], [-12.32, 5.65, 37.63], [-10.57, 0.19, 35.85], [-12.31, 5.66, 34.09], [-10.57, 0.19, 32.33], [-12.26, 5.64, 30.61], [-10.54, 0.17, 28.68], [-12.36, 5.69, 27.19], [-7.09, 0.18, 39.22], [-8.83, 5.65, 37.63], [-7.08, 0.19, 35.85], [-8.83, 5.66, 34.09], [-7.09, 0.19, 32.33], [-8.78, 5.67, 30.43], [-7.06, 0.24, 28.58], [-8.89, 5.72, 26.62], [-3.6, 3.83, 39.22], [-5.35, 2.01, 37.63], [-3.6, 3.84, 35.85], [-5.34, 2.01, 34.09], [-3.6, 3.83, 32.33], [-5.4, 2.05, 30.45], [-3.59, 3.77, 28.75], [-5.27, 2.02, 26.63], [-0.12, 3.83, 39.22], [-1.86, 2.01, 37.63], [-0.11, 3.84, 35.85], [-1.86, 2.01, 34.09], [-0.12, 3.83, 32.33], [-1.89, 1.99, 30.63], [-0.11, 3.87, 28.86], [-1.78, 2.04, 27.24], [-10.57, 3.83, 39.22], [-12.32, 2.01, 37.63], [-10.57, 3.84, 35.85], [-12.31, 2.01, 34.09], [-10.57, 3.83, 32.33], [-12.28, 2.02, 30.62], [-10.46, 3.84, 28.7], [-12.38, 2.03, 27.26], [-7.09, 3.83, 39.22], [-8.83, 2.01, 37.63], [-7.08, 3.84, 35.85], [-8.83, 2.01, 34.09], [-7.09, 3.83, 32.33], [-8.83, 2.0, 30.51], [-7.22, 3.77, 28.56], [-8.95, 1.9, 26.77]], "relaxed_positions_A": [[-7.7, 5.05, 6.86], [-6.24, 1.4, 6.86], [-4.7, 0.44, 7.69], [-4.6, 4.08, 7.69], [-6.91, 2.23, 7.53], [-7.04, 5.88, 7.52], [-8.21, 2.25, 7.48], [-5.74, 5.9, 7.48], [-6.31, 3.12, 8.29], [-7.64, 6.77, 8.29], [-5.31, 0.77, 9.62], [-8.63, 4.42, 9.62], [-6.95, 3.42, 10.3], [-6.99, 7.07, 10.3], [-4.64, 5.25, 10.34], [-4.66, 1.61, 10.34], [-5.92, 5.26, 10.31], [-8.02, 1.61, 10.31], [-8.65, 6.08, 11.08], [-5.29, 2.44, 11.08], [-7.62, 3.75, 12.3], [-6.33, 0.1, 12.3], [-4.65, 6.4, 13.06], [-4.65, 2.75, 13.06], [-6.97, 0.92, 13.06], [-6.97, 4.57, 13.06], [-8.26, 0.92, 13.06], [-5.68, 4.57, 13.06], [-6.33, 1.75, 13.81], [-7.62, 5.39, 13.81], [-5.29, 6.71, 15.03], [-8.65, 3.06, 15.03], [-6.97, 2.06, 15.78], [-6.97, 5.71, 15.78], [-4.65, 3.89, 15.78], [-4.65, 0.24, 15.78], [-5.94, 3.89, 15.78], [-8.01, 0.24, 15.78], [-8.65, 4.71, 16.54], [-5.29, 1.06, 16.54], [-7.62, 2.38, 17.75], [-6.33, 6.02, 17.75], [-4.65, 5.02, 18.51], [-4.65, 1.37, 18.51], [-6.97, 6.85, 18.51], [-6.97, 3.2, 18.51], [-8.26, 6.85, 18.51], [-5.68, 3.2, 18.51], [-6.33, 0.37, 19.27], [-7.62, 4.02, 19.27], [-5.3, 5.32, 20.44], [-8.66, 1.65, 20.43], [-6.98, 0.71, 21.26], [-6.93, 4.35, 21.28], [-4.62, 2.55, 21.27], [-4.65, 6.15, 21.17], [-5.92, 2.52, 21.3], [-8.01, 6.15, 21.33], [-8.6, 3.31, 21.89], [-5.32, 6.96, 21.93], [-7.54, 1.1, 23.23], [-6.47, 4.67, 23.35], [-9.52, 3.53, 23.56], [-9.39, 0.05, 24.29], [-7.14, 4.97, 24.37], [-6.91, 1.37, 24.29], [-8.37, 4.63, 24.57], [-5.71, 0.96, 24.55], [-6.64, 5.64, 25.35], [-7.43, 2.07, 25.24], [-3.06, 5.05, 6.86], [-1.6, 1.4, 6.86], [-0.05, 0.44, 7.69], [-13.9, 4.08, 7.69], [-2.26, 2.23, 7.53], [-2.39, 5.88, 7.52], [-3.56, 2.25, 7.48], [-1.09, 5.9, 7.48], [-1.66, 3.12, 8.29], [-2.99, 6.77, 8.29], [-0.66, 0.77, 9.62], [-3.99, 4.42, 9.62], [-2.3, 3.42, 10.3], [-2.35, 7.07, 10.3], [-13.93, 5.25, 10.34], [-0.01, 1.61, 10.34], [-1.28, 5.26, 10.31], [-3.37, 1.61, 10.31], [-4.01, 6.08, 11.08], [-0.64, 2.44, 11.08], [-2.97, 3.75, 12.3], [-1.68, 0.1, 12.3], [0.0, 6.4, 13.06], [0.0, 2.75, 13.06], [-2.32, 0.92, 13.06], [-2.32, 4.57, 13.06], [-3.61, 0.92, 13.06], [-1.03, 4.57, 13.06], [-1.68, 1.75, 13.81], [-2.97, 5.39, 13.81], [-0.64, 6.71, 15.03], [-4.0, 3.06, 15.03], [-2.32, 2.06, 15.78], [-2.32, 5.71, 15.78], [0.0, 3.89, 15.78], [0.0, 0.24, 15.78], [-1.29, 3.89, 15.78], [-3.36, 0.24, 15.78], [-4.0, 4.71, 16.54], [-0.64, 1.06, 16.54], [-2.97, 2.38, 17.75], [-1.68, 6.02, 17.75], [0.0, 5.02, 18.51], [0.0, 1.37, 18.51], [-2.32, 6.85, 18.51], [-2.32, 3.2, 18.51], [-3.61, 6.85, 18.51], [-1.03, 3.2, 18.51], [-1.68, 0.37, 19.27], [-2.97, 4.02, 19.27], [-0.64, 5.32, 20.51], [-4.0, 1.68, 20.52], [-2.28, 0.74, 21.2], [-2.34, 4.35, 21.22], [-13.91, 2.49, 21.24], [-0.06, 6.2, 21.26], [-1.24, 2.52, 21.26], [-3.38, 6.2, 21.19], [-3.99, 3.4, 21.96], [-0.7, 7.04, 21.94], [-2.8, 1.15, 23.27], [-1.69, 4.62, 23.17], [-4.65, 3.84, 24.53], [-4.39, -0.01, 23.62], [-2.31, 5.34, 24.02], [-2.5, 1.57, 24.44], [-3.57, 5.57, 23.85], [-1.47, 2.29, 24.73], [-1.73, 5.77, 25.06], [-3.23, 1.16, 25.43], [-12.35, 5.05, 6.86], [-10.89, 1.4, 6.86], [-9.34, 0.44, 7.69], [-9.25, 4.08, 7.69], [-11.56, 2.23, 7.53], [-11.69, 5.88, 7.52], [-12.85, 2.25, 7.48], [-10.39, 5.9, 7.48], [-10.95, 3.12, 8.29], [-12.29, 6.77, 8.29], [-9.96, 0.77, 9.62], [-13.28, 4.42, 9.62], [-11.6, 3.42, 10.3], [-11.64, 7.07, 10.3], [-9.29, 5.25, 10.34], [-9.3, 1.61, 10.34], [-10.57, 5.26, 10.31], [-12.67, 1.61, 10.31], [-13.3, 6.08, 11.08], [-9.94, 2.44, 11.08], [-12.26, 3.75, 12.3], [-10.97, 0.1, 12.3], [-9.29, 6.4, 13.06], [-9.29, 2.75, 13.06], [-11.62, 0.92, 13.06], [-11.62, 4.57, 13.06], [-12.91, 0.92, 13.06], [-10.33, 4.57, 13.06], [-10.97, 1.75, 13.81], [-12.26, 5.39, 13.81], [-9.94, 6.71, 15.03], [-13.3, 3.06, 15.03], [-11.62, 2.06, 15.78], [-11.62, 5.71, 15.78], [-9.29, 3.89, 15.78], [-9.29, 0.24, 15.78], [-10.58, 3.89, 15.78], [-12.65, 0.24, 15.78], [-13.3, 4.71, 16.54], [-9.94, 1.06, 16.54], [-12.26, 2.38, 17.75], [-10.97, 6.02, 17.75], [-9.29, 5.02, 18.51], [-9.29, 1.37, 18.51], [-11.62, 6.85, 18.51], [-11.62, 3.2, 18.51], [-12.91, 6.85, 18.51], [-10.33, 3.2, 18.51], [-10.97, 0.37, 19.27], [-12.26, 4.02, 19.27], [-9.94, 5.34, 20.54], [-13.27, 1.69, 20.47], [-11.62, 0.65, 21.3], [-11.69, 4.43, 21.21], [-9.29, 2.48, 21.17], [-9.3, 6.17, 21.3], [-10.56, 2.5, 21.27], [-12.7, 6.19, 21.31], [-13.25, 3.27, 22.04], [-9.94, 7.0, 22.03], [-12.08, 1.05, 23.3], [-11.13, 4.63, 23.23], [-0.11, 3.54, 23.86], [-13.77, -0.15, 25.29], [-11.7, 5.01, 24.33], [-11.69, 1.87, 24.15], [-12.97, 5.2, 24.39], [-10.4, 2.05, 24.41], [-10.99, 5.17, 25.38], [-12.51, 2.55, 24.89], [-3.67, 0.03, 39.29], [-5.42, 5.5, 37.7], [-3.67, 0.03, 35.91], [-5.42, 5.5, 34.16], [-3.67, 0.03, 32.39], [-5.42, 5.53, 30.64], [-3.7, 0.1, 28.82], [-5.46, 5.39, 27.25], [-0.19, 0.03, 39.29], [-1.93, 5.5, 37.7], [-0.19, 0.03, 35.91], [-1.93, 5.5, 34.16], [-0.19, 0.03, 32.39], [-1.96, 5.49, 30.66], [-0.18, 0.02, 29.03], [-1.95, 5.52, 27.29], [-10.64, 0.03, 39.29], [-12.39, 5.5, 37.7], [-10.64, 0.03, 35.91], [-12.39, 5.5, 34.16], [-10.64, 0.03, 32.39], [-12.36, 5.5, 30.65], [-10.62, 0.02, 28.71], [-12.35, 5.45, 27.25], [-7.16, 0.03, 39.29], [-8.9, 5.5, 37.7], [-7.16, 0.03, 35.91], [-8.9, 5.5, 34.16], [-7.16, 0.03, 32.39], [-8.85, 5.5, 30.47], [-7.18, 0.1, 28.65], [-8.95, 5.58, 26.65], [-3.67, 3.67, 39.29], [-5.42, 1.85, 37.7], [-3.67, 3.68, 35.91], [-5.42, 1.85, 34.16], [-3.67, 3.68, 32.39], [-5.48, 1.88, 30.51], [-3.61, 3.58, 28.79], [-5.33, 1.86, 26.71], [-0.19, 3.67, 39.29], [-1.93, 1.85, 37.7], [-0.19, 3.68, 35.91], [-1.93, 1.85, 34.16], [-0.19, 3.68, 32.39], [-1.93, 1.84, 30.67], [-0.22, 3.68, 28.85], [-1.84, 1.89, 27.19], [-10.64, 3.67, 39.29], [-12.39, 1.85, 37.7], [-10.64, 3.68, 35.91], [-12.39, 1.85, 34.16], [-10.64, 3.68, 32.39], [-12.35, 1.87, 30.6], [-10.51, 3.65, 28.66], [-12.42, 1.87, 27.17], [-7.16, 3.67, 39.29], [-8.9, 1.85, 37.7], [-7.16, 3.68, 35.91], [-8.9, 1.85, 34.16], [-7.16, 3.68, 32.39], [-8.91, 1.84, 30.63], [-7.28, 3.58, 28.64], [-8.97, 1.76, 26.9]], "largest_force_eV_per_A": 0.194}, "notes_on_the_results": {"warnings": ["The joined cell has rearranged, moving an atom of O in ZnCO₃ by 1.7 Å, and another search could end elsewhere.", "The crystals have begun to react or mix, and the values include that. These atoms have lost at least half of their shortest bonds to their own crystal, and are bonded to the other: 1 Zn of ZnCO₃ (from O to Tb)."]}, "run_times": ["structure search with the learned potential PET-MAD and D3 (274 atoms): 1,362 s on 16 vCPUs (AMD EPYC).", "r²SCAN+rVV10 potentials and edges of a bulk crystal in our DFT code (10 atoms): 5 s on 16 vCPUs (AMD EPYC).", "HSE06 band edges of a bulk crystal in our DFT code (10 atoms): 6 s on 16 vCPUs (AMD EPYC).", "r²SCAN+rVV10 relaxation of a slab in our DFT code, 6 runs (64 to 274 atoms): 75 to 3,840 s each on 16 vCPUs (Intel Xeon).", "r²SCAN+rVV10 single point of a slab in our DFT code, 2 runs (274 atoms): 276 to 293 s each on 60 vCPUs (AMD EPYC, Intel Xeon).", "r²SCAN+rVV10 single point of a slab in our DFT code, 2 runs (64 to 210 atoms): 103 to 295 s each on 16 vCPUs (Intel Xeon).", "r²SCAN+rVV10 single point of a slab in our DFT code (64 atoms): 382 s on 16 vCPUs (Intel Xeon)."]}